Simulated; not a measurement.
{"series": "Local modes of H_i in bulk hexagonal BN, by charge", "what_changes": "the charge", "about": "These values are gathered from the members' own records, and the series may have further members that aren't given here. A pair of members is compared in the methods that have both. The methods disagree on it if two put it in opposite orders, each by more than any stated margin, and it's otherwise too close to tell if one is within that margin. Signs are counted likewise. A percentage is null where the mean size is within the margin. Agreement between methods doesn't show that they're right.", "quantities": [{"quantity": "the harmonic wavenumber of the highest local vibrational mode of the defect's light atoms and their neighbours, in cm⁻¹", "methods_and_checks": ["Plane-wave PAW DFT in VASP, by finite displacements, in cells of 64 to 224 sites. Each method relaxes the defect itself, on one fixed lattice. A mode counts as local only outside the host's phonon bands, so a defect with none may still vibrate faster than one whose mode lies in a gap between them. Another method's value is for the mode that is highest in r²SCAN, though it may not be that method's own highest. It's r²SCAN's value times their ratio, which may be from a smaller cell or fewer k-points. A small v is a vacancy. For modes of H, r²SCAN passed a check against 43 measured lines, mostly stretches, in Si, Ge, III–V and II–VI compounds and oxides. Taking the anharmonic fundamental where one is given, it was 3.3% off on average and 12% at worst, and its changes between defects in one host were 15% off, with the right sign in all 61 that were over 3%. Ten of those stretches have only a harmonic value, which was 5% too high on average. With the same anharmonic shifts, HSE06 was about 4% off (mostly too high), PBEsol 6% (mostly too low) and RPBE 3%."], "members": [{"member": "-1", "note": "In r²SCAN it lies 66% above the host's phonon bands. The light atom with the largest share is H (94%), which is nearest to B at 1.21 Å.", "r²SCAN": 2554.0, "HSE06": 2594.0, "PBEsol": 2464.0, "RPBE": 2550.0}, {"member": "+1", "note": "In r²SCAN it lies 106% above the host's phonon bands. The light atom with the largest share is H (94%), which is nearest to N at 1.04 Å.", "r²SCAN": 3173.0, "HSE06": 3225.0, "PBEsol": 3001.0, "RPBE": 3102.0}], "agreement": {"margin": 10.0, "all methods": {"on_each_member's_sign": {"agree": 2, "disagree": 0}, "on_each_pair's_order": {"agree": 1, "disagree": 0}}, "HSE06 against r²SCAN": {"on_each_member's_sign": {"agree": 2, "disagree": 0}, "on_each_pair's_order": {"agree": 1, "disagree": 0}, "mean_difference": 46.0, "mean_absolute_difference_as_percent_of_the_mean_size": 1.6, "mean_absolute_difference_in_changes_between_members_as_percent_of_their_mean_size": 1.9}, "PBEsol against r²SCAN": {"on_each_member's_sign": {"agree": 2, "disagree": 0}, "on_each_pair's_order": {"agree": 1, "disagree": 0}, "mean_difference": -131.0, "mean_absolute_difference_as_percent_of_the_mean_size": 4.6, "mean_absolute_difference_in_changes_between_members_as_percent_of_their_mean_size": 13.2}, "RPBE against r²SCAN": {"on_each_member's_sign": {"agree": 2, "disagree": 0}, "on_each_pair's_order": {"agree": 1, "disagree": 0}, "mean_difference": -37.5, "mean_absolute_difference_as_percent_of_the_mean_size": 1.3, "mean_absolute_difference_in_changes_between_members_as_percent_of_their_mean_size": 10.8}}}]}